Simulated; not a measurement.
{"reaction": "Cu(dmap)2 + SiH2Cl2 → Cu(dmap)Cl + SiH2ClOCH(CH2N(CH3)2)(CH3)", "what": "Exchange of ligands in the gas: dmap on Cu changes places with Cl on the Si of SiH2Cl2.", "abbreviations": {"dmap": "1-dimethylamino-2-propoxide, C5H12NO"}, "about": "One reaction of two uncharged molecules in the gas. The first is a precursor for atomic layer or chemical vapour deposition, a fragment of one or the product of its earlier exchanges, and the other a co-reactant, etchant, by-product or radical that it may meet. Such reactions run where doses overlap, and are only analogues of those on a surface. The reaction was listed by rule, so the same pair may react faster in another way, and its molecules may never have been made. Each is taken as a monomer, though some, such as BH3 and many of Al's, dimerise. Formulas show which atoms are joined, and no multiple bonds.", "method": {"program": "PySCF 2.15.1, in Gaussian basis sets with density fitting. Elements beyond Kr have scalar-relativistic core potentials, and lighter ones no relativity.", "search": "The learned potential OrbMol-v2 searched each molecule's shapes, conformers and spins. It sought the path from random guesses with the bonds half made, and by drawing the free molecules together, and followed each saddle down on both sides. Isomers of one complex are taken to interconvert freely.", "structures": "The lowest few forms of each molecule and the lowest path's saddles were relaxed in ωB97X-D3(BJ), in def2-TZVP with def2-SVP on C and H. So were that path's intermediates, and the reactants' complex and the deepest one where the potential binds them by over 34 kJ/mol, in one whole spin. That functional also gave the harmonic vibrations (by finite differences), the dipoles, the Mayer bond orders and the Hirshfeld charges, whose free atoms are spherical, spin-restricted Hartree–Fock ones.", "energies": "Single points on those structures in def2-TZVPD, with no counterpoise correction. ωB97M-V is the main method, and each molecule has the spin that is lowest in it. Open shells are unrestricted, and so is a singlet saddle, pair's complex or molecule with a partly filled d shell, where ωB97X-D3(BJ) finds that lower. Those states were tested for stability only in that functional, from which the others start. The d⁰ molecules of Cr, Ru and Os were tested too, unless a doubt says otherwise, but are taken as open shells only where all four functionals prefer that by 8 kJ/mol or more, since exact exchange favours it. Other singlet molecules are restricted and untested. r²SCAN has no exact exchange, and usually puts barriers too low. Spin–orbit coupling is left out, but for the levels of free O, OH and halogen atoms, which are from separate first-order PBE0 runs in our DFT code.", "thermal_terms": "Ideal gases at 1 bar, of rigid rotors with unscaled harmonic vibrations, each in one conformer. The entropy of modes under about 100 cm⁻¹ is damped by Grimme's formula. All the methods share these terms.", "rates": "Transition-state theory from the free reactants over each saddle, with Eckart's tunnelling. That is in series with their meeting, as hard spheres 5 Å across, and with the products' parting, by detailed balance with such a meeting (or for a single product, with its falling apart at kT/h). They're forward rates, in the limit of high pressure, with any complex in a steady state. An error of 10 kJ/mol changes one eightfold at 300 °C. The shared entropies' error can be tenfold too, and isn't in the spread."}, "known_errors": ["Against measurements on small molecules, ωB97M-V missed three of our five marks. Its reaction enthalpies are off by 7 kJ/mol on average (8%) in 27 cases with no transition metal, which passed, and by 20 (24%) in 14 with one, which missed. Its 16 rates of abstraction are off threefold on average, which passed. Its 12 other rates are off twentyfold, and their changes between like cases by 106%, which missed. The worst are its only two of transition metals: Ti(NMe2)4 with NH3 is ten million times too slow, for no known reason, and Fe(CO)4 with H2, which changes spin, 20,000 times too fast. Its 20 activation energies are off by 7 kJ/mol (42%), which missed. In that order CCSD(T), which lacks that Ti case, is off by 6%, 16%, elevenfold, eightfold and 21%. Four more cases have no calculated rate. Nearly all the rates are of silanes and germanes, and none is of Mo, W, Ru, Rh or Ir, nor of an exchange between centres, a silylation, an addition to an oxo or a transfer of O.", "In 47 random cases with a rate, most of them small, a separate search from other random starts gave one over ten times higher in 1 (2%), by 300,000 times, and over ten times lower in 2.", "DFT refines only the potential's lowest saddle for a stage, unless that fails. "], "molecules": {"Cu(dmap)2": {"spin": "doublet", "reacting_bonds": ["Cu–O 1.88 Å, order 0.75; summed over that group's 2 donor atoms, 1.17"], "charges_e": ["Cu +0.57"], "dipole_D": 0.18, "symmetry_number": 2}, "SiH2Cl2": {"spin": "singlet", "reacting_bonds": ["Si–Cl 2.04 Å, order 1.18"], "charges_e": ["Si +0.35"], "dipole_D": 1.23, "symmetry_number": 2}, "Cu(dmap)Cl": {"spin": "doublet", "reacting_bonds": ["Cu–Cl 2.14 Å, order 0.95"], "charges_e": ["Cu +0.57"], "dipole_D": 6.27, "symmetry_number": 1}, "SiH2ClOCH(CH2N(CH3)2)(CH3)": {"spin": "singlet", "reacting_bonds": ["Si–O 1.66 Å, order 1.09; summed over that group's 2 donor atoms, 1.41"], "charges_e": ["Si +0.32"], "dipole_D": 7.23, "symmetry_number": 1}}, "reaction_enthalpy_at_298_K_kJ_mol": {"ωB97M-V": -36.2, "PW6B95-D3(BJ)": -40.4, "PBE0-D3(BJ)": -39.3, "r²SCAN-D4": -30.7, "range": "9.7 kJ/mol, 26% of their mean size", "signs": "agree"}, "of_which_zero_point_kJ_mol": 4.9, "reaction_entropy_at_298_K_J_mol_K": 27.6, "ωB97M-V_reaction_free_energy_at_1_bar_kJ_mol": {"100 °C": -46.5, "200 °C": -49.4, "300 °C": -52.2, "400 °C": -55.0}, "paths": [{"whole_spin": "doublet", "tries": 208, "path": "The lowest found. A lower one may exist.", "stages": [{"saddle_between": "the reactants' complex and the products' complex, by descents on the potential, whose saddle is like this one", "imaginary_mode_cm-1": "91i", "enthalpy_over_the_free_reactants_at_298_K_kJ_mol": {"ωB97M-V": -51.8, "PW6B95-D3(BJ)": -54.6, "PBE0-D3(BJ)": -50.1, "r²SCAN-D4": -44.3, "range": "10.3 kJ/mol, 21% of their mean size", "signs": "agree"}, "of_which_zero_point_kJ_mol": 9.4, "entropy_at_298_K_J_mol_K": -201.3, "parting": ["Cu–O 2.03 Å, order 0.32; summed over that group's 2 donor atoms, 0.70", "Si–Cl 2.27 Å, order 0.79"], "forming": ["Cu–Cl 2.50 Å, order 0.38", "Si–O 1.79 Å, order 0.71"], "charge_on_the_first_reactants_atoms_e": 0.36, "spin_on_them": 0.99, "structure_Å": "Cu 0.00 0.00 0.00; C -0.97 1.93 -3.36; H -0.46 2.70 -3.97; H -1.54 2.43 -2.57; H -1.67 1.38 -4.01; C 0.04 0.96 -2.76; H 0.56 0.44 -3.58; O -0.61 -0.01 -1.94; C 1.07 1.69 -1.90; H 0.57 2.48 -1.32; H 1.82 2.19 -2.55; N 1.71 0.79 -0.93; C 2.52 -0.25 -1.58; H 2.93 -0.91 -0.81; H 1.90 -0.86 -2.25; H 3.34 0.20 -2.16; C 2.55 1.55 0.01; H 1.93 2.30 0.52; H 2.93 0.87 0.78; H 3.38 2.04 -0.52; C 0.21 0.70 4.01; H 0.45 1.77 3.86; H 1.13 0.19 4.33; H -0.53 0.60 4.81; C -0.28 0.09 2.70; H -0.53 -0.98 2.89; O 0.70 0.21 1.71; C -1.54 0.80 2.20; H -1.30 1.87 2.09; H -2.40 0.70 2.89; N -1.90 0.27 0.86; C -2.64 -1.00 0.98; H -2.04 -1.73 1.53; H -3.60 -0.83 1.52; H -2.85 -1.40 -0.01; C -2.70 1.24 0.10; H -3.65 1.46 0.62; H -2.14 2.17 -0.02; H -2.93 0.82 -0.89; Cl -0.53 -3.46 -3.52; Si -1.07 -1.60 -2.62; H -2.48 -1.73 -2.21; H -1.03 -0.97 -3.98; Cl -0.14 -2.39 -0.71"}], "lowest_complexes_found": [{"what": "the products' complex", "enthalpy_over_the_free_reactants_at_298_K_kJ_mol": {"ωB97M-V": -136.7, "PW6B95-D3(BJ)": -136.4, "PBE0-D3(BJ)": -128.5, "r²SCAN-D4": -122.6, "range": "14.1 kJ/mol, 11% of their mean size", "signs": "agree"}, "entropy_at_298_K_J_mol_K": -183.2, "parting": ["Cu–N 2.13 Å, order 0.39; summed over that group's 2 donor atoms, 0.46", "Si–Cl 3.19 Å, order 0.12"], "forming": ["Cu–Cl 2.25 Å, order 0.77", "Si–O 1.65 Å, order 1.06"], "charge_on_the_first_reactants_atoms_e": 0.31, "spin_on_them": 0.94}, {"what": "the reactants' complex", "enthalpy_over_the_free_reactants_at_298_K_kJ_mol": {"ωB97M-V": -68.8, "PW6B95-D3(BJ)": -69.0, "PBE0-D3(BJ)": -67.1, "r²SCAN-D4": -58.9, "range": "10.1 kJ/mol, 15% of their mean size", "signs": "agree"}, "entropy_at_298_K_J_mol_K": -185.3, "parting": ["Cu–O 2.01 Å, order 0.40; summed over that group's 2 donor atoms, 0.80", "Si–Cl 2.13 Å, order 0.94"], "forming": ["Cu–Cl 2.66 Å, order 0.25", "Si–O 1.88 Å, order 0.59"], "charge_on_the_first_reactants_atoms_e": 0.33, "spin_on_them": 0.99}]}], "rates": {"°C": [100, 200, 300, 400], "log10_rate_constant_cm3_per_molecule_and_s": {"ωB97M-V": [-10.0, -11.1, -12.0, -12.6], "PW6B95-D3(BJ)": [-9.8, -10.8, -11.7, -12.3], "PBE0-D3(BJ)": [-10.1, -11.3, -12.1, -12.7], "r²SCAN-D4": [-10.8, -11.9, -12.7, -13.1], "range": [1.0, 1.1, 1.0, 0.8]}, "ωB97M-V_log10_chance_per_collision": [-0.4, -1.6, -2.5, -3.1], "ωB97M-V_limited_at_300_°C_by": "a saddle", "ωB97M-V_tunnelling_factor_at_the_highest_saddle": [1.0, 1.0, 1.0, 1.0]}, "doubts": ["Some of these results are doubtful; see the notes after them."], "notes_on_the_results": {"doubts": ["Its highest saddle lies below the free reactants in electronic energy, where transition-state theory overstates the rate. No barrier was sought on the way into the complex before it."]}, "run_times": ["search over shapes, conformers and spins, with the learned potential OrbMol-v2 (39 atoms): 197 s on 16 vCPUs (AMD EPYC).", "ωB97X-D3(BJ) relaxations and vibrations, and single points in four functionals, in PySCF (39 atoms): 6,426 s on 32 vCPUs (AMD EPYC).", "search over shapes, conformers and spins, with the learned potential OrbMol-v2, 3 runs (5 to 23 atoms): 13 to 159 s each on 4 vCPUs (AMD EPYC, Intel Xeon).", "ωB97X-D3(BJ) relaxations and vibrations, and single points in four functionals, in PySCF (5 atoms): 66 s on 4 vCPUs (AMD EPYC).", "ωB97X-D3(BJ) relaxations and vibrations, and single points in four functionals, in PySCF, 2 runs (21 to 23 atoms): 1,864 to 3,442 s each on 8 vCPUs (AMD EPYC).", "search for a reaction's path, with the learned potential OrbMol-v2 (44 atoms): 1,580 s on 16 vCPUs (Intel Xeon).", "ωB97X-D3(BJ) saddle search and vibrations, and single points in four functionals, in PySCF (44 atoms): 19,325 s on 32 vCPUs (AMD EPYC).", "ωB97X-D3(BJ) relaxation of a complex, its vibrations, and single points in four functionals, in PySCF, 2 runs (44 atoms): 22,032 to 23,526 s each on 32 vCPUs (AMD EPYC).", "search for a reaction's path, with the learned potential OrbMol-v2 (44 atoms): 3,534 s on 32 vCPUs (AMD EPYC)."]}